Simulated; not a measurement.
{"series": "Adsorption of the compounds MF4 on Si(100)-(2×1), with one H on each dimer atom", "what_changes": "the central atom M", "about": "These values are gathered from the members' own records, and the series may have further members that aren't given here. A pair of members is compared in the methods that have both. The methods disagree on it if two put it in opposite orders, each by more than any stated margin, and it's otherwise too close to tell if one is within that margin. Signs are counted likewise. A percentage is null where the mean size is within the margin. Agreement between methods doesn't show that they're right.", "quantities": [{"quantity": "adsorption energy, in eV", "methods_and_checks": ["Plane-wave PAW DFT, with one adsorbate in a periodic slab's cell. A learned potential proposed the poses, r²SCAN+rVV10 relaxed the best, and the other functionals took its lowest structure, which they relaxed again on metals and left as it was elsewhere, so another form may be lower in them. Each value is for the lowest structure found in which the adsorbate stays whole, counted from the clean slab and the free adsorbate, and is negative for binding. A member that reacted in every start, or in effect in its lowest structure, is missing. Reactions weren't searched for and no barrier was calculated, so a member with no remark on a lower product may be only metastable too. Members can also differ in their cell, as each one's coverage shows, and unlike surfaces in their slab's thickness and in how fully they're ended."], "members": [{"member": "CF4", "note": "0.8 per nm²; no bond to the surface; its class is unchecked against measurements", "r²SCAN+rVV10": -0.18, "rev-vdW-DF2": -0.14, "RPBE-D3": -0.09, "HSE06-D3": -0.14, "ωB97M-V": -0.2}, {"member": "SiF4", "note": "0.8 per nm²; no bond to the surface; its class is unchecked against measurements", "r²SCAN+rVV10": -0.25, "rev-vdW-DF2": -0.19, "RPBE-D3": -0.17, "HSE06-D3": -0.27, "ωB97M-V": -0.27}, {"member": "SF4", "note": "0.8 per nm²; no bond to the surface; the search also met a lower product of a reaction, at -2.56 eV in r²SCAN+rVV10; its class is unchecked against measurements", "r²SCAN+rVV10": -0.29, "rev-vdW-DF2": -0.25, "RPBE-D3": -0.2, "HSE06-D3": -0.28, "ωB97M-V": -0.3}, {"member": "HfF4", "note": "0.8 per nm²; Hf partly bonded to the surface's H at 2.45 Å; its class is unchecked against measurements", "r²SCAN+rVV10": -0.61, "rev-vdW-DF2": -0.45, "RPBE-D3": -0.38, "HSE06-D3": -0.64, "ωB97M-V": -0.61}], "agreement": {"margin": 0.05, "all methods": {"on_each_member's_sign": {"agree": 4, "disagree": 0}, "on_each_pair's_order": {"agree": 4, "disagree": 0, "too_close_to_tell": 2}}, "rev-vdW-DF2 against r²SCAN+rVV10": {"on_each_member's_sign": {"agree": 4, "disagree": 0}, "on_each_pair's_order": {"agree": 4, "disagree": 0, "too_close_to_tell": 2}, "mean_difference": 0.075, "mean_absolute_difference_as_percent_of_the_mean_size": 22.6, "mean_absolute_difference_in_changes_between_members_as_percent_of_their_mean_size": 28.6}, "RPBE-D3 against r²SCAN+rVV10": {"on_each_member's_sign": {"agree": 4, "disagree": 0}, "on_each_pair's_order": {"agree": 5, "disagree": 0, "too_close_to_tell": 1}, "mean_difference": 0.122, "mean_absolute_difference_as_percent_of_the_mean_size": 36.8, "mean_absolute_difference_in_changes_between_members_as_percent_of_their_mean_size": 33.8}, "HSE06-D3 against r²SCAN+rVV10": {"on_each_member's_sign": {"agree": 4, "disagree": 0}, "on_each_pair's_order": {"agree": 5, "disagree": 0, "too_close_to_tell": 1}, "mean_difference": 0.0, "mean_absolute_difference_as_percent_of_the_mean_size": 7.5, "mean_absolute_difference_in_changes_between_members_as_percent_of_their_mean_size": 18.0}, "ωB97M-V against r²SCAN+rVV10": {"on_each_member's_sign": {"agree": 4, "disagree": 0}, "on_each_pair's_order": {"agree": 5, "disagree": 0, "too_close_to_tell": 1}, "mean_difference": -0.0125, "mean_absolute_difference_as_percent_of_the_mean_size": 3.8, "mean_absolute_difference_in_changes_between_members_as_percent_of_their_mean_size": 5.3}}}]}